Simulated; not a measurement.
{"series": "Adsorption of the compounds SiX4 on Ru(0001), with a quarter layer of O in hcp hollows (2×2)", "what_changes": "the ligands", "about": "These values are gathered from the members' own records, and the series may have further members that aren't given here. A pair of members is compared in the methods that have both. The methods disagree on it if two put it in opposite orders, each by more than any stated margin, and it's otherwise too close to tell if one is within that margin. Signs are counted likewise. A percentage is null where the mean size is within the margin. Agreement between methods doesn't show that they're right.", "quantities": [{"quantity": "adsorption energy, in eV", "methods_and_checks": ["Plane-wave PAW DFT, with one adsorbate in a periodic slab's cell. A learned potential proposed the poses, r²SCAN+rVV10 relaxed the best, and the other functionals took its lowest structure, which they relaxed again on metals and left as it was elsewhere, so another form may be lower in them. Each value is for the lowest structure found in which the adsorbate stays whole, counted from the clean slab and the free adsorbate, and is negative for binding. A member that reacted in every start, or in effect in its lowest structure, is missing. Reactions weren't searched for and no barrier was calculated, so a member with no remark on a lower product may be only metastable too. Members can also differ in their cell, as each one's coverage shows, and unlike surfaces in their slab's thickness and in how fully they're ended."], "members": [{"member": "SiF4", "note": "1.0 per nm²; F partly bonded to the surface's Ru at 2.52 Å; its class is unchecked against measurements", "r²SCAN+rVV10": -0.46, "rev-vdW-DF2": -0.28, "vdW-DF2": -0.3}, {"member": "SiCl4", "note": "1.0 per nm²; Cl bonded to the surface's Ru at 2.61 Å; the search also met a lower product of a reaction, at -2.98 eV in r²SCAN+rVV10; its class is unchecked against measurements", "r²SCAN+rVV10": -0.79, "rev-vdW-DF2": -0.62, "vdW-DF2": -0.48}, {"member": "SiBr4", "note": "1.0 per nm²; Si bonded to the surface's O at 1.67 Å; the search also met a lower product of a reaction, at -4.04 eV in r²SCAN+rVV10; its class is unchecked against measurements", "r²SCAN+rVV10": -1.89, "rev-vdW-DF2": -1.57, "vdW-DF2": -0.95}, {"member": "SiI4", "note": "1.0 per nm²; I bonded to the surface's Ru at 2.76 Å; the search also met a lower product of a reaction, at -6.03 eV in r²SCAN+rVV10; its class is unchecked against measurements", "r²SCAN+rVV10": -3.31, "rev-vdW-DF2": -2.97, "vdW-DF2": -2.0}, {"member": "SiMe4", "note": "1.0 per nm²; H bonded to the surface's Ru at 2.00 Å; its class is unchecked against measurements", "r²SCAN+rVV10": -0.82, "rev-vdW-DF2": -0.65, "vdW-DF2": -0.5}, {"member": "Si(OEt)4", "note": "1.0 per nm²; O bonded to the surface's Ru at 2.42 Å; its class is unchecked against measurements", "r²SCAN+rVV10": -1.61, "rev-vdW-DF2": -1.21, "vdW-DF2": -1.0}], "agreement": {"margin": 0.05, "all methods": {"on_each_member's_sign": {"agree": 6, "disagree": 0}, "on_each_pair's_order": {"agree": 13, "disagree": 0, "too_close_to_tell": 2}}, "rev-vdW-DF2 against r²SCAN+rVV10": {"on_each_member's_sign": {"agree": 6, "disagree": 0}, "on_each_pair's_order": {"agree": 14, "disagree": 0, "too_close_to_tell": 1}, "mean_difference": 0.263, "mean_absolute_difference_as_percent_of_the_mean_size": 17.8, "mean_absolute_difference_in_changes_between_members_as_percent_of_their_mean_size": 9.8}, "vdW-DF2 against r²SCAN+rVV10": {"on_each_member's_sign": {"agree": 6, "disagree": 0}, "on_each_pair's_order": {"agree": 13, "disagree": 0, "too_close_to_tell": 2}, "mean_difference": 0.608, "mean_absolute_difference_as_percent_of_the_mean_size": 41.1, "mean_absolute_difference_in_changes_between_members_as_percent_of_their_mean_size": 43.2}}}]}